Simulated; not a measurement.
{"material": "Pnma Sb₂Se₃(101) on P4/nmm PrOBr(001)", "family": "junctions of semiconductors and insulators", "design": {"substrate": "PrOBr", "film": "Sb2Se3", "fit": 1}, "method": "One abrupt interface between two stoichiometric slabs in vacuum, at 0 K, with the film strained to the substrate. Indices are on the axes of each space group's standard setting. Each crystal was relaxed beforehand in r²SCAN+rVV10 in VASP. The learned potential PET-MAD ranked its faces and endings, and with D3 chose the arrangement, and but for magnetic metals and some other magnets set the film's thinning and inner displacements and each slab's far face, which DFT holds as they are. r²SCAN+rVV10 in our DFT code (PAW, 480 eV, dipole correction) relaxed up to 6 Å on each side of the interface, and the same atoms of each slab alone, for up to three pairs of endings. The values are those of the pair with the highest work of separation less the cost of its two cuts, which is the potential's less what the bare slabs gain in DFT. Band edges are those of the unstrained bulk crystals in HSE06, plus any spin–orbit shift from r²SCAN in VASP, lined up by the atoms' potentials in each slab's middle, and followed to the interface along any field there.", "check_against_measurements": {"summary": "The valence offsets were compared with published measurements on 103 pairs, whatever face was measured, and the conduction offsets on 40, many of them derived from measured gaps. They were 0.91 and 0.93 eV off (root mean square). Half of the valence offsets were within 0.38 eV, but 19 missed by over 1 eV, and the worst by 3.9 eV. Sorted afterwards, those with a face that is said to be made neutral by a partly filled plane, or with a warning of a field, did no better than predicting no change, and those with a gap of over 6 eV were about 1.2 eV off. The work and the dipole are unchecked. About a fifth of the library was added after this comparison: most of its magnets, ordered alloys and semimetals, every crystal of over 24 atoms, and those with Pr, Nd or a noble gas.", "properties": {"valence offset": {"bar": "missed, with a mean error in a change of 0.92 eV, against a bar of 0.35 and 1.76 for predicting no change", "least_change_taken_as_resolved": "0.95 eV"}, "conduction offset": {"bar": "missed, with a mean error in a change of 0.70 eV, against a bar of 0.35 and 1.42 for predicting no change", "least_change_taken_as_resolved": "0.95 eV"}}}, "warnings": ["The 4f electrons of Pr are held in the core, as for a trivalent atom, by pslibrary's PAW files with an added f projector that was set by agreement with VASP.", "In real PrOBr, 4f levels can lie inside this gap, which may then be narrower by over 1 eV, with a higher valence edge, and neither code has them.", "Nothing tests how far the two crystals would react in time, or whether this interface could be grown. Other faces, endings or oxygen contents can give very different values."], "caution": "Some of these results are doubtful; see the notes after them.", "substrate": {"formula": "PrOBr", "space_group": "P4/nmm", "lattice_lengths_A": [4.102, 4.102, 7.367], "face": "(001)", "cells_in_the_ending": 1, "outer_planes_before_relaxing": "Br, Pr at 1.5 Å, O₂ at 2.7 Å", "on_the_relaxed_bare_face": "each element's outermost atom lies at a depth of 0.0 Å for Br, 1.6 Å for Pr and 2.8 Å for O", "hse06_gap_eV": 5.38, "r2scan_rvv10_gap_without_spin_orbit_coupling_eV": 4.8, "spin_orbit_coupling_included": true, "bare_ionisation_energy_eV": 7.69, "bare_electron_affinity_eV": 2.31}, "film": {"formula": "Sb2Se3", "space_group": "Pnma", "lattice_lengths_A": [11.993, 3.991, 11.636], "face": "(101)", "cells_in_the_ending": 1, "outer_planes_before_relaxing": "Se, Se at 1.4 Å, Sb at 1.8 Å, SbSe at 2.2 Å", "on_the_relaxed_bare_face": "each element's outermost atom lies at a depth of 0.0 Å for Se and 1.6 Å for Sb", "note": "The lattice lengths are the unstrained crystal's, and the bare levels the strained film's.", "hse06_gap_eV": 1.34, "r2scan_rvv10_gap_without_spin_orbit_coupling_eV": 1.12, "spin_orbit_coupling_included": true, "bare_ionisation_energy_eV": 5.93, "bare_electron_affinity_eV": 4.59}, "fit": "1 cell of Sb₂Se₃(101) on 4 of PrOBr(001), with [010] along [100], in 67.3 Å² and 132 atoms; the film is strained by +2.8% and −1.8% in the plane and −0.5% along its normal", "values": {"valence_offset_eV": 1.67, "conduction_offset_eV": -2.36, "work_of_separation_J_per_m2": 0.19, "shortest_distance_across_A": 3.47, "interface_dipole_eV": -0.09, "alignment": "straddling (type I), with the lower conduction edge in Sb₂Se₃ and the higher valence edge in Sb₂Se₃"}, "standard_errors": {}, "definitions": {"valence_offset_eV": "The film's valence edge less the substrate's.", "conduction_offset_eV": "The film's conduction edge less the substrate's.", "work_of_separation_J_per_m2": "The energy to part the interface into two relaxed slabs, with the film still strained.", "shortest_distance_across_A": "The shortest distance between an atom of the substrate and one of the film.", "interface_dipole_eV": "How far joining raises the film's levels against the substrate's, from where a common vacuum level puts them."}, "search": ["the learned potential PET-MAD, with D3's dispersion, relaxed 32 placings, and has a work of separation of 0.22 J/m² for this one", "PrOBr ends, before relaxing and in one cell of its face, in Br, Pr at 1.5 Å, O₂ at 2.7 Å", "Sb₂Se₃ ends, before relaxing and in one cell of its face, in Se, Se at 1.4 Å, Sb at 1.8 Å, SbSe at 2.2 Å", "the potential has no spin, and was given La in place of Pr"], "other_endings": [], "bonding": "shortest distance across 3.47 Å (Se–Br, the film's atom first); contacts within 1.17 times their covalent radii and 0.7 Å of both atoms' shortest: none", "structure": {"cell_A": [[4.102, 0.0, 0.0], [0.0, 16.409, 0.0], [0.0, 0.0, 61.44]], "symbols": "Br Pr O O Pr Br Br Pr O O Pr Br Br Pr O O Pr Br Br Pr O O Pr Br Br Pr O O Pr Br Br Pr O O Pr Br Br Pr O O Pr Br Br Pr O O Pr Br Br Pr O O Pr Br Br Pr O O Pr Br Br Pr O O Pr Br Br Pr O O Pr Br Se Se Sb Se Sb Sb Se Sb Se Se Se Se Sb Se Sb Sb Se Sb Se Se Se Se Sb Se Sb Sb Se Sb Se Se Se Se Sb Se Sb Sb Se Sb Se Se Se Se Sb Se Sb Sb Se Sb Se Se Se Se Sb Se Sb Sb Se Sb Se Se", "substrate_atoms": 72, "positions_from_the_learned_potential_A": [[2.05, 0.0, 6.94], [0.0, 2.05, 8.54], [0.01, 0.0, 9.76], [2.06, 2.05, 9.75], [2.05, 0.0, 10.97], [0.0, 2.05, 12.48], [2.05, 0.0, 14.5], [0.0, 2.05, 15.99], [0.0, 0.0, 17.17], [2.05, 2.05, 17.17], [2.05, 0.0, 18.36], [0.0, 2.05, 19.85], [2.05, 0.0, 21.86], [0.01, 2.04, 23.38], [0.01, 16.41, 24.63], [2.07, 2.03, 24.6], [2.08, 0.01, 25.85], [0.09, 2.07, 27.38], [2.05, 4.1, 6.94], [0.0, 6.15, 8.54], [0.01, 4.1, 9.76], [2.06, 6.15, 9.75], [2.05, 4.1, 10.97], [0.0, 6.15, 12.48], [2.05, 4.1, 14.5], [0.0, 6.15, 15.99], [0.0, 4.1, 17.17], [2.05, 6.15, 17.17], [2.05, 4.1, 18.36], [0.0, 6.15, 19.85], [2.05, 4.1, 21.86], [4.09, 6.15, 23.38], [0.01, 4.08, 24.56], [2.04, 6.16, 24.58], [2.06, 4.09, 25.79], [4.06, 6.07, 27.24], [2.05, 8.21, 6.94], [0.0, 10.25, 8.54], [0.01, 8.21, 9.76], [2.06, 10.26, 9.75], [2.05, 8.21, 10.97], [0.0, 10.26, 12.48], [2.05, 8.2, 14.5], [0.0, 10.26, 15.99], [0.0, 8.2, 17.17], [2.05, 10.26, 17.17], [2.05, 8.2, 18.36], [0.0, 10.26, 19.85], [2.05, 8.2, 21.86], [4.09, 10.25, 23.37], [4.09, 8.22, 24.62], [2.03, 10.25, 24.59], [2.02, 8.21, 25.82], [4.01, 10.38, 27.4], [2.05, 12.31, 6.94], [0.0, 14.36, 8.54], [0.01, 12.31, 9.76], [2.06, 14.36, 9.75], [2.05, 12.31, 10.97], [0.0, 14.36, 12.48], [2.05, 12.31, 14.5], [0.0, 14.36, 15.99], [0.0, 12.31, 17.17], [2.05, 14.36, 17.17], [2.05, 12.31, 18.36], [0.0, 14.36, 19.85], [2.05, 12.31, 21.86], [0.0, 14.38, 23.39], [4.1, 12.32, 24.57], [2.06, 14.37, 24.61], [2.04, 12.31, 25.79], [0.03, 14.32, 27.43], [2.71, 1.61, 54.5], [0.65, 4.73, 53.3], [0.66, 2.11, 52.88], [0.65, 8.2, 52.91], [2.7, 9.85, 52.44], [2.7, 5.47, 51.51], [0.65, 12.24, 51.47], [2.69, 14.32, 50.86], [2.71, 3.1, 50.5], [0.65, 16.09, 50.14], [2.7, 9.43, 49.86], [0.65, 6.08, 49.32], [0.64, 11.25, 49.09], [2.7, 13.33, 48.48], [0.65, 3.63, 48.47], [0.65, 15.61, 47.49], [2.7, 0.94, 47.34], [2.7, 6.93, 47.02], [2.7, 4.28, 46.65], [2.7, 10.06, 46.4], [0.65, 7.01, 45.26], [0.65, 12.79, 45.01], [0.65, 10.13, 44.64], [0.65, 16.12, 44.31], [2.7, 1.46, 44.17], [2.7, 13.43, 43.19], [0.65, 3.73, 43.18], [2.7, 5.84, 42.58], [2.7, 11.01, 42.29], [0.65, 7.62, 41.82], [2.7, 1.0, 41.53], [0.65, 14.01, 41.06], [0.65, 2.78, 40.77], [2.7, 4.88, 40.17], [0.65, 11.59, 40.16], [0.65, 7.15, 39.18], [2.7, 8.9, 39.03], [2.7, 14.89, 38.71], [2.7, 12.23, 38.34], [2.7, 1.61, 38.09], [0.65, 14.96, 36.95], [0.65, 4.34, 36.7], [0.65, 1.68, 36.33], [0.65, 7.67, 36.0], [2.7, 9.42, 35.85], [2.7, 4.98, 34.88], [0.55, 11.83, 34.74], [2.56, 13.87, 34.12], [2.7, 2.59, 33.86], [0.51, 15.72, 33.34], [2.61, 9.08, 33.19], [0.72, 5.57, 32.91], [0.55, 10.81, 32.34], [2.57, 12.87, 31.72], [0.9, 3.28, 31.67], [0.44, 15.23, 30.76], [2.47, 0.45, 30.16], [2.79, 6.83, 31.04], [2.72, 4.3, 29.96], [0.83, 8.1, 29.85]], "relaxed_positions_A": [[2.05, 0.0, 6.94], [0.0, 2.05, 8.54], [0.01, 0.0, 9.76], [2.06, 2.05, 9.75], [2.05, 0.0, 10.97], [0.0, 2.05, 12.48], [2.05, 0.0, 14.5], [0.0, 2.05, 15.99], [0.0, 0.0, 17.17], [2.05, 2.05, 17.17], [2.05, 0.0, 18.36], [0.0, 2.05, 19.85], [2.05, 0.0, 21.86], [0.01, 2.05, 23.35], [0.01, 16.41, 24.56], [2.07, 2.04, 24.54], [2.06, 0.01, 25.74], [0.1, 2.05, 27.32], [2.05, 4.1, 6.94], [0.0, 6.15, 8.54], [0.01, 4.1, 9.76], [2.06, 6.15, 9.75], [2.05, 4.1, 10.97], [0.0, 6.15, 12.48], [2.05, 4.1, 14.5], [0.0, 6.15, 15.99], [0.0, 4.1, 17.17], [2.05, 6.15, 17.17], [2.05, 4.1, 18.36], [0.0, 6.15, 19.85], [2.05, 4.1, 21.86], [4.09, 6.16, 23.37], [0.0, 4.09, 24.52], [2.04, 6.16, 24.54], [2.05, 4.09, 25.72], [4.06, 6.08, 27.2], [2.05, 8.21, 6.94], [0.0, 10.25, 8.54], [0.01, 8.21, 9.76], [2.06, 10.26, 9.75], [2.05, 8.21, 10.97], [0.0, 10.26, 12.48], [2.05, 8.2, 14.5], [0.0, 10.26, 15.99], [0.0, 8.2, 17.17], [2.05, 10.26, 17.17], [2.05, 8.2, 18.36], [0.0, 10.26, 19.85], [2.05, 8.2, 21.86], [4.08, 10.25, 23.36], [4.08, 8.22, 24.57], [2.02, 10.25, 24.55], [2.02, 8.2, 25.75], [3.98, 10.38, 27.32], [2.05, 12.31, 6.94], [0.0, 14.36, 8.54], [0.01, 12.31, 9.76], [2.06, 14.36, 9.75], [2.05, 12.31, 10.97], [0.0, 14.36, 12.48], [2.05, 12.31, 14.5], [0.0, 14.36, 15.99], [0.0, 12.31, 17.17], [2.05, 14.36, 17.17], [2.05, 12.31, 18.36], [0.0, 14.36, 19.85], [2.05, 12.31, 21.86], [-0.0, 14.37, 23.36], [4.09, 12.32, 24.53], [2.05, 14.37, 24.56], [2.03, 12.31, 25.72], [0.01, 14.35, 27.36], [2.72, 1.61, 54.51], [0.66, 4.73, 53.3], [0.67, 2.11, 52.89], [0.66, 8.2, 52.91], [2.71, 9.85, 52.45], [2.71, 5.47, 51.52], [0.66, 12.24, 51.48], [2.7, 14.32, 50.87], [2.72, 3.1, 50.51], [0.66, 16.09, 50.15], [2.71, 9.43, 49.87], [0.66, 6.08, 49.33], [0.65, 11.25, 49.1], [2.71, 13.33, 48.48], [0.66, 3.63, 48.48], [0.66, 15.61, 47.5], [2.71, 0.94, 47.35], [2.71, 6.93, 47.02], [2.71, 4.27, 46.66], [2.71, 10.06, 46.4], [0.66, 7.01, 45.27], [0.66, 12.79, 45.01], [0.66, 10.13, 44.65], [0.66, 16.12, 44.32], [2.71, 1.46, 44.17], [2.71, 13.43, 43.2], [0.66, 3.73, 43.19], [2.71, 5.84, 42.59], [2.71, 11.01, 42.29], [0.66, 7.62, 41.83], [2.72, 1.0, 41.54], [0.66, 14.01, 41.06], [0.66, 2.78, 40.77], [2.71, 4.88, 40.17], [0.66, 11.59, 40.17], [0.66, 7.15, 39.19], [2.71, 8.9, 39.04], [2.71, 14.89, 38.71], [2.71, 12.23, 38.35], [2.71, 1.61, 38.09], [0.66, 14.96, 36.96], [0.66, 4.34, 36.7], [0.66, 1.68, 36.34], [0.66, 7.67, 36.01], [2.71, 9.42, 35.86], [2.71, 4.98, 34.89], [0.57, 11.78, 34.76], [2.6, 13.83, 34.13], [2.72, 2.6, 33.87], [0.55, 15.68, 33.37], [2.64, 9.02, 33.22], [0.74, 5.61, 32.92], [0.59, 10.75, 32.36], [2.61, 12.83, 31.75], [0.87, 3.32, 31.69], [0.49, 15.26, 30.78], [2.53, 0.51, 30.29], [2.8, 6.85, 30.99], [2.72, 4.29, 29.98], [0.86, 8.16, 29.83]], "largest_force_eV_per_A": 0.033}, "notes_on_the_results": {"warnings": ["The joined cell has rearranged, moving an atom of Se in Sb₂Se₃ by 2.0 Å, and another search could end elsewhere."]}, "run_times": ["structure search with the learned potential PET-MAD and D3 (132 atoms): 357 s on 16 vCPUs (AMD EPYC).", "r²SCAN+rVV10 potentials and edges of a bulk crystal in our DFT code, 2 runs (6 to 20 atoms): 11 to 27 s each on 16 vCPUs (AMD EPYC).", "HSE06 band edges of a bulk crystal in our DFT code (6 atoms): 23 s on 16 vCPUs (AMD EPYC).", "HSE06 band edges of a bulk crystal in our DFT code (20 atoms): 43 s on 16 vCPUs (AMD EPYC).", "r²SCAN+rVV10 relaxation of a slab in our DFT code, 3 runs (60 to 132 atoms): 135 to 847 s each on 16 vCPUs (Intel Xeon).", "r²SCAN+rVV10 single point of a slab in our DFT code, 3 runs (60 to 132 atoms): 56 to 379 s each on 16 vCPUs (Intel Xeon)."]}